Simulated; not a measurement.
{"formula": "GeP2", "space_group": "Pbam", "property": "phonon spectrum", "method": {"name": "harmonic phonons by finite displacements in r²SCAN+rVV10", "program": "The DFT code for the forces and phonopy 4.13 for the interpolation, with our own scripts for the force constants and sums", "known_error": "In our tests of r²SCAN on insulators without moments, the highest optical frequency at Γ, without any longitudinal shift, was typically 1.3% from the measured one (91 crystals) and the entropy at 298 K 1.2% (62), with nine in ten within about 6 and 4%, but one soft polar mode was 30% too low."}, "notes": ["The force constants are from frozen waves at 12 distinct wavevectors, on a superlattice that is at least 14 Å across.", "The LO–TO splitting is from Born charges and ε∞ found by perturbation theory with r²SCAN.", "The sums over the modes are given whether or not the crystal survives to each temperature, and leave out anharmonicity and thermal expansion.", "An instability between the calculated wavevectors could be missed, as could a weak one to a uniform strain.", "The Debye temperature is that of a Debye spectrum with the same mean frequency, and can lie far from the usual one, which rests on the sound waves.", "The dispersion's lines are in the reciprocal axes of the conventional cell, and run from Γ up to the wave that doubles the primitive cell. A point with * is interpolated, which is least sure for the lowest branches, and can make a real mode imaginary. At ζ = 0 the longitudinal modes have their shift for that direction.", "Wavevectors q are in the reciprocal axes of the conventional cell.", "The remaining notes are on the crystal's structure and ground state.", "The gap in r²SCAN+rVV10 is typically 20 to 30% too narrow, by our tests."], "caution": "The crystal's structure or ground state is in some doubt; see the notes after the results.", "structure": {"cell": {"a": 10.056, "b": 14.477, "c": 3.504}, "sites": [["Ge", "4g", 0.0849, 0.1429, 0], ["Ge", "4h", 0.1978, 0.7686, 0.5], ["P", "4g", 0.1561, 0.2957, 0], ["P", "4g", 0.2242, 0.5486, 0], ["P", "4h", 0.0542, 0.8959, 0.5], ["P", "4h", 0.1123, 0.6121, 0.5]], "relaxed_in": "r²SCAN+rVV10", "starting_structure": "a guess, made by putting other elements into another crystal's structure, and relaxing or resizing it with learned potentials"}, "values": {"has_imaginary_modes": false, "highest_frequency_cm-1": 438, "optical_frequencies_at_gamma_cm-1": [29, 29, 48, 57, 71, 71, 74, 78, 84, 92, 97, 105, 108, 108, 111, 122, 123, 132, 133, 134, 134, 158, 160, 176, 177, 180, 187, 187, 191, 270, 271, 274, 278, 310, 310, 328, 329, 342, 343, 346, 347, 359, 360, 360, 362, 362, 362, 372, 372, 372, 373, 374, 374, 376, 376, 377, 377, 377, 378, 379, 381, 391, 395, 406, 407, 437, 438, 438, 438], "frequencies_at_zone_boundary_cm-1": {"q = (0, 1/2, 0)": [19, 19, 20, 20, 35, 35, 64, 64, 73, 73, 81, 81, 94, 94, 108, 108, 108, 108, 122, 122, 132, 132, 134, 134, 160, 160, 178, 178, 181, 181, 190, 190, 270, 270, 276, 276, 310, 310, 329, 329, 342, 342, 347, 347, 360, 360, 361, 361, 362, 362, 372, 372, 373, 373, 373, 373, 376, 376, 378, 378, 378, 378, 380, 380, 393, 393, 406, 406, 438, 438, 438, 438], "q = (1/2, 1/2, 0)": [27, 27, 51, 51, 53, 53, 58, 58, 60, 60, 60, 60, 103, 103, 104, 104, 116, 116, 117, 117, 133, 133, 134, 134, 164, 164, 166, 166, 189, 189, 190, 190, 273, 273, 274, 274, 320, 320, 320, 320, 341, 341, 342, 342, 361, 361, 361, 361, 370, 370, 370, 370, 372, 372, 373, 373, 376, 376, 377, 377, 378, 378, 379, 379, 400, 400, 402, 402, 438, 438, 438, 438], "q = (1/2, 0, 0)": [32, 32, 47, 47, 52, 52, 57, 57, 61, 61, 62, 62, 100, 100, 107, 107, 116, 116, 118, 118, 132, 132, 134, 134, 163, 163, 166, 166, 188, 188, 191, 191, 272, 272, 274, 274, 318, 318, 322, 322, 341, 341, 343, 343, 361, 361, 362, 362, 368, 368, 372, 372, 372, 372, 373, 373, 375, 375, 378, 378, 379, 379, 380, 380, 401, 401, 402, 402, 438, 438, 438, 438], "q = (0, 0, 1/2)": [94, 96, 100, 102, 102, 102, 103, 104, 109, 110, 115, 121, 124, 134, 143, 147, 162, 165, 166, 169, 179, 181, 184, 197, 214, 214, 214, 215, 216, 217, 219, 219, 276, 279, 284, 287, 314, 318, 320, 321, 327, 328, 330, 330, 332, 334, 338, 340, 342, 342, 347, 348, 353, 355, 356, 356, 364, 364, 366, 368, 370, 372, 373, 373, 387, 387, 388, 388, 396, 397, 412, 413], "q = (0, 1/2, 1/2)": [95, 95, 100, 100, 103, 103, 105, 105, 111, 111, 115, 115, 129, 129, 146, 146, 163, 163, 167, 167, 180, 180, 190, 190, 214, 214, 214, 214, 217, 217, 219, 219, 277, 277, 286, 286, 316, 316, 321, 321, 328, 328, 330, 330, 333, 333, 339, 339, 342, 342, 348, 348, 354, 354, 356, 356, 364, 364, 367, 367, 371, 371, 373, 373, 387, 387, 388, 388, 397, 397, 412, 412], "q = (1/2, 0, 1/2)": [98, 98, 101, 101, 103, 103, 106, 106, 115, 115, 119, 119, 126, 126, 132, 132, 172, 172, 176, 176, 176, 176, 184, 184, 213, 213, 215, 215, 216, 216, 218, 218, 281, 281, 283, 283, 318, 318, 321, 321, 328, 328, 330, 330, 336, 336, 338, 338, 342, 342, 343, 343, 354, 354, 355, 355, 365, 365, 366, 366, 372, 372, 372, 372, 388, 388, 388, 388, 405, 405, 405, 405], "q = (1/2, 1/2, 1/2)": [101, 101, 102, 102, 102, 102, 103, 103, 112, 112, 122, 122, 128, 128, 130, 130, 173, 173, 174, 174, 176, 176, 184, 184, 213, 213, 215, 215, 216, 216, 218, 218, 281, 281, 283, 283, 318, 318, 320, 320, 328, 328, 329, 329, 336, 336, 338, 338, 342, 342, 343, 343, 354, 354, 355, 355, 366, 366, 366, 366, 372, 372, 372, 372, 388, 388, 388, 388, 405, 405, 405, 405]}, "dispersion_cm-1": {"(ζ, 0, 0)": {"ζ = 0": [0, 0, 0, 29, 29, 48, 57, 71, 71, 74, 78, 84, 92, 97, 105, 108, 108, 111, 122, 123, 132, 133, 134, 134, 158, 160, 177, 177, 181, 187, 187, 191, 270, 271, 274, 278, 310, 310, 328, 329, 343, 343, 346, 347, 359, 360, 360, 362, 362, 363, 372, 372, 372, 373, 374, 374, 376, 377, 377, 377, 378, 379, 380, 381, 395, 397, 406, 407, 437, 438, 438, 438], "ζ = 1/4*": [17, 22, 28, 40, 40, 47, 54, 63, 67, 70, 71, 77, 95, 102, 104, 109, 110, 112, 120, 122, 132, 133, 134, 134, 160, 161, 169, 175, 184, 188, 190, 191, 271, 271, 274, 276, 312, 314, 326, 328, 340, 342, 344, 346, 360, 361, 362, 362, 363, 367, 371, 372, 373, 373, 374, 374, 376, 376, 378, 378, 379, 379, 380, 380, 397, 399, 405, 405, 438, 438, 438, 438], "ζ = 1/2": [32, 32, 47, 47, 52, 52, 57, 57, 61, 61, 62, 62, 100, 100, 107, 107, 116, 116, 118, 118, 132, 132, 134, 134, 163, 163, 166, 166, 188, 188, 191, 191, 272, 272, 274, 274, 318, 318, 322, 322, 341, 341, 343, 343, 361, 361, 362, 362, 368, 368, 372, 372, 372, 372, 373, 373, 375, 375, 378, 378, 379, 379, 380, 380, 401, 401, 402, 402, 438, 438, 438, 438]}, "(0, ζ, 0)": {"ζ = 0": [0, 0, 0, 29, 29, 48, 57, 71, 71, 74, 78, 84, 92, 97, 105, 108, 108, 111, 122, 123, 132, 133, 134, 134, 159, 160, 176, 177, 180, 187, 187, 192, 270, 271, 275, 278, 310, 310, 328, 329, 342, 343, 346, 348, 359, 360, 360, 362, 362, 363, 372, 372, 373, 373, 374, 374, 376, 377, 377, 377, 377, 378, 379, 381, 391, 395, 406, 407, 437, 438, 438, 438], "ζ = 1/4*": [10, 12, 16, 26, 28, 44, 59, 69, 72, 74, 79, 83, 92, 96, 106, 108, 108, 110, 122, 123, 132, 133, 134, 134, 159, 160, 177, 178, 179, 185, 188, 192, 270, 271, 275, 277, 310, 310, 328, 329, 342, 343, 346, 348, 359, 360, 360, 362, 362, 362, 372, 372, 373, 373, 374, 374, 376, 376, 377, 377, 378, 378, 380, 381, 392, 394, 406, 407, 437, 438, 438, 438], "ζ = 1/2": [19, 19, 20, 20, 35, 35, 64, 64, 73, 73, 81, 81, 94, 94, 108, 108, 108, 108, 122, 122, 132, 132, 134, 134, 160, 160, 178, 178, 181, 181, 190, 190, 270, 270, 276, 276, 310, 310, 329, 329, 342, 342, 347, 347, 360, 360, 361, 361, 362, 362, 372, 372, 373, 373, 373, 373, 376, 376, 378, 378, 378, 378, 380, 380, 393, 393, 406, 406, 438, 438, 438, 438]}, "(0, 0, ζ)": {"ζ = 0": [0, 0, 0, 29, 29, 48, 57, 71, 71, 74, 78, 84, 92, 97, 105, 108, 108, 111, 122, 123, 132, 133, 134, 134, 158, 160, 176, 177, 180, 187, 187, 191, 270, 271, 274, 278, 310, 310, 328, 329, 342, 343, 346, 347, 359, 360, 360, 362, 363, 364, 372, 372, 372, 373, 374, 374, 376, 376, 377, 377, 378, 379, 381, 388, 391, 395, 406, 407, 437, 438, 438, 438], "ζ = 1/4": [60, 71, 74, 76, 86, 89, 90, 90, 93, 94, 101, 102, 124, 130, 131, 133, 162, 163, 163, 163, 164, 170, 170, 177, 186, 190, 190, 191, 202, 205, 206, 208, 271, 273, 274, 275, 305, 308, 319, 323, 323, 326, 334, 334, 344, 345, 346, 348, 349, 350, 354, 356, 369, 370, 371, 372, 372, 373, 378, 379, 380, 380, 380, 381, 385, 385, 386, 387, 391, 392, 402, 402], "ζ = 1/2": [94, 96, 100, 102, 102, 102, 103, 104, 109, 110, 115, 121, 124, 134, 143, 147, 162, 165, 166, 169, 179, 181, 184, 197, 214, 214, 214, 215, 216, 217, 219, 219, 276, 279, 284, 287, 314, 318, 320, 321, 327, 328, 330, 330, 332, 334, 338, 340, 342, 342, 347, 348, 353, 355, 356, 356, 364, 364, 366, 368, 370, 372, 373, 373, 387, 387, 388, 388, 396, 397, 412, 413]}}, "density_of_states": {"bin_width_cm-1": 25, "percent_of_modes": [0, 2, 4, 7, 7, 5, 7, 7, 4, 1, 3, 2, 5, 12, 15, 14, 3, 1]}, "mean_frequency_cm-1": 257, "mean_frequency_by_element_cm-1": {"Ge": 197, "P": 287}, "debye_temperature_of_the_mean_frequency_K": 493, "widest_gap_cm-1": 41, "branch_groups": [{"branches": 32, "range_cm-1": [0, 229], "kinetic_energy_percent": {"Ge": 52, "P": 48}}, {"branches": 4, "range_cm-1": [270, 287], "kinetic_energy_percent": {"P": 89, "Ge": 11}}, {"branches": 36, "range_cm-1": [305, 438], "kinetic_energy_percent": {"P": 81, "Ge": 19}}], "zero_point_energy_meV_per_atom": 47.8, "vibrational_free_energy_meV_per_atom": {"50 K": 47, "100 K": 45, "200 K": 32, "298 K": 11, "600 K": -96, "1000 K": -294}, "vibrational_entropy_J_per_K_mol_atoms": {"50 K": 2.2, "100 K": 7.0, "200 K": 17.1, "298 K": 25.1, "600 K": 41.2, "1000 K": 53.7}, "isochoric_heat_capacity_J_per_K_mol_atoms": {"50 K": 4.2, "100 K": 10.4, "200 K": 18.4, "298 K": 21.6, "600 K": 24.0, "1000 K": 24.6}, "isochoric_specific_heat_at_298_K_J_per_g_K": 0.481, "mean_on_site_force_constant_N_per_m": {"Ge": 223, "P": 171}, "rms_displacement_along_one_axis_at_298_K_Å": {"Ge": 0.099, "P": 0.103}, "rms_displacement_along_one_axis_at_0_K_Å": {"Ge": 0.042, "P": 0.051}, "rms_displacement_by_axis_at_298_K_Å": {"Ge": {"a": 0.101, "b": 0.112, "c": 0.081}, "P": {"a": 0.106, "b": 0.112, "c": 0.088}}}, "ground_state": {"method": "r²SCAN+rVV10", "program": "dft", "energy_above_hull_meV_per_atom": 3, "magnetic_order": "none"}, "notes_on_the_results": {"notes": ["The optical frequencies at Γ are without the shift of the longitudinal modes, which takes none above the highest.", "The zone's boundary is listed only where a wave doubles the cell. The softest mode there has 55% of its kinetic energy on Ge and 45% on P, and moves the atoms mostly along c.", "The remaining notes are on the crystal's structure and ground state.", "Learned potentials relaxed some other structures of this formula and put them higher, and DFT didn't calculate them, so one may still be lower."]}, "run_times": {"this_property": ["r²SCAN+rVV10 single point, 137 runs: from 12 s (24 atoms, 64 k-points) to 3.0 min (96 atoms, 16 k-points) on 16 vCPUs, summing to 2.1 h.", "r²SCAN DFPT permittivity and Born charges with their ground state (24 atoms, 60 k-points, further k-points of its own for the field's response): 90 s on 16 vCPUs (AMD EPYC).", "phonopy, phonon spectrum and thermal properties from given force constants (24 atoms): 6 s on 4 vCPUs (AMD EPYC).", "phonopy, phonon density of states from given force constants (24 atoms): 3 s on 4 vCPUs (AMD EPYC).", "phonopy, phonon dispersion from given force constants (24 atoms): 2 s on 4 vCPUs (AMD EPYC).", "Together these used 34 vCPU-hours."]}}